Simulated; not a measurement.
{"formula": "AgSb2", "space_group": "P2_1/c", "property": "band gap", "method": {"name": "HSE06, without phonons or spin–orbit coupling, but for the values that name the coupling", "program": "dft", "known_error": "In our tests on 80 compounds of Cu or Ag, HSE06 missed the measured gap by 0.35 eV on average, and was usually too narrow."}, "notes": ["HSE06's band edges were sought on its k-mesh, at points where the ground state's bands lie at or near their edges, and where its own levels pointed to a narrower gap. So a place that symmetry doesn't fix is usually taken from those bands, and is only rough.", "The change that spin–orbit coupling makes to the gap is from HSE06 made self-consistent with it.", "Coordinates of k are in the reciprocal axes of the conventional cell."], "caution": "The crystal's structure or ground state is in some doubt; see the notes after the results.", "structure": {"cell": {"a": 6.897, "b": 5.956, "c": 9.234, "beta": 112.36}, "sites": [["Ag", "4e", 0.1472, -0.0005, 0.4298], ["Sb", "4e", 0.2203, 0.2164, 0.1953], ["Sb", "4e", 0.3973, 0.6355, 0.575]], "relaxed_in": "r²SCAN+rVV10", "starting_structure": "a guess, made by putting other elements into another crystal's structure, and relaxing or resizing it with learned potentials"}, "values": {"band_gap_eV": 0.79, "gap_type": "indirect", "valence_top_at": "Γ", "conduction_bottom_at": "near k = (0.37, 0.43, 0.26)", "least_direct_gap_eV": 1.04, "least_direct_gap_at": "near k = (0.03, 0.01, −0.22)", "band_gap_with_spin_orbit_eV": 0.77, "least_direct_gap_with_spin_orbit_eV": 1.01}, "ground_state": {"method": "r²SCAN+rVV10", "program": "dft", "energy_above_hull_meV_per_atom": 90, "band_gap_eV": 0.52, "band_gap_with_spin_orbit_eV": 0.52, "magnetic_order": "none"}, "notes_on_the_results": {"notes": ["The remaining notes are on the crystal's structure and ground state.", "Learned potentials relaxed some other structures of this formula and put them higher, and DFT didn't calculate them, so one may still be lower."]}, "run_times": {"this_property": ["HSE06 single point with band energies, 2 runs (12 atoms): 14 s (12 k-points, bands at 2 k-points) and 32 s (48 k-points, bands at 12 k-points) on 16 vCPUs (AMD EPYC).", "HSE06+SOC single point with band energies (12 atoms, 12 k-points, bands at 2 k-points): 47 s on 32 vCPUs (AMD EPYC).", "Together these used 37 vCPU-minutes."]}}